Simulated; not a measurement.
{"formula": "BaP6N12H4", "space_group": "Fmm2", "property": "Bader charges", "method": {"name": "r²SCAN, with Bader's analysis of the density", "program": "our DFT code", "known_error": "In our tests on over 100 crystals, our DFT code's and VASP's mean charges of an element differed by 0.01 e in the median, and by about 0.3 e at most, in perchlorates, where our DFT code's match a calculation with all the electrons."}, "notes": ["Sites are numbered by element in the order of the structure's list, and are given only where an element's atoms differ by 0.05 e or more.", "A Bader charge is not an oxidation state: in a salt it's usually smaller, and in an alloy it also counts how the atoms share the space.", "Our own script averages the atoms' charges, and gives any maximum of the density on a bond between two like atoms of a non-metal or metalloid to those atoms.", "The remaining notes are on the crystal's structure and ground state.", "The gap in r²SCAN is typically 20 to 30% too narrow, by our tests."], "structure": {"cell": {"a": 8.791, "b": 23.537, "c": 4.986}, "sites": [["Ba", "4a", 0, 0, 0.0004], ["P", "8c", 0, 0.2155, 0.4402], ["P", "16e", 0.163, 0.1019, 0.4876], ["N", "8c", 0, 0.0763, 0.5645], ["N", "8c", 0, 0.2293, 0.1239], ["N", "16e", 0.1469, 0.1735, 0.5135], ["N", "16e", 0.2052, 0.0824, 0.1876], ["H", "16e", 0.25, 0.1933, 0.0077]], "relaxed_in": "r²SCAN", "starting_structure": "a guess, made by putting other elements into another crystal's structure, and relaxing or resizing it with learned potentials"}, "values": {"mean_charges_e": {"Ba": 1.63, "P": 3.67, "N": -2.12, "H": 0.45}, "charges_of_unlike_sites_e": {"N1": -2.22, "N2": -2.19, "N3": -1.93, "N4": -2.22}, "mean_basin_volumes_Å3": {"Ba": 25.0, "P": 3.4, "N": 16.6, "H": 3.2}}, "ground_state": {"method": "r²SCAN", "program": "our DFT code", "energy_above_hull_meV_per_atom": 0, "magnetic_order": "none"}, "run_times": {"this_property": ["Our DFT code, r²SCAN single point with Bader charges (23 atoms, 243 k-points): 18 s on 16 vCPUs (AMD EPYC)."]}}